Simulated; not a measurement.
{"material": "amorphous As₃₃Ge₁₃Te₅₄", "family": "chalcogenide glasses", "design": {"Ge": 13, "As": 33, "Sb": 0, "Si": 0, "Ga": 0, "chalcogens": {"Te": 100}}, "nominal_atomic_percent": {"As": 33, "Ge": 13, "Te": 54.0}, "method": "One small cell of this glass, which a learned potential quenched from the melt. r²SCAN-D3 in the DFT code relaxed the atoms without spin, in a cell whose volume the potential had set, and HSE06 was run on the result. A gap lies between a cell's highest filled and lowest empty levels at Γ. The gap without tail states leaves about four orbitals per hundred atoms out of each band. The formation energy is from the elements' crystals, with no correction. The quench is many orders of magnitude faster than any real melt's, and the glass has no hydrogen or pores, so a deposited film may be denser or lighter. This composition may crystallise or unmix when it is really melted. In tests r²SCAN-D3 lowered the potential's resting cells by 20 to 75 meV/atom, so the potential's structures are approximate.", "check_against_measurements": "None of these values has been checked against measurements.", "atoms_in_the_cell": {"As": 26, "Ge": 10, "Te": 42}, "shows_crystalline_order": false, "formation_energy_ev_per_atom": 0.082, "r2scan_gap_ev": 0.708, "r2scan_gap_without_tail_states_ev": 1.065, "hse06_gap_ev": 0.96, "hse06_gap_without_tail_states_ev": 1.412, "relaxation": {"converged": true, "steps": 13, "energy_change_ev": -1.939, "largest_force_left_ev_per_angstrom": 0.05}, "structure_from_the_learned_potential": {"cubic_cell_side_angstrom": 13.673, "positions_angstrom": {"As": [[2.305, 13.342, 9.021], [6.462, 3.001, 13.043], [2.712, 6.935, 13.107], [9.557, 11.577, 3.587], [5.487, 0.521, 1.159], [10.262, 3.293, 1.381], [3.548, 0.887, 5.314], [1.101, 5.729, 3.453], [11.525, 5.22, 2.336], [0.37, 7.307, 0.249], [4.522, 12.271, 9.41], [12.004, 3.866, 4.436], [3.354, 8.543, 2.775], [0.119, 5.006, 1.286], [7.092, 1.544, 3.352], [3.384, 1.523, 7.741], [4.795, 2.225, 11.287], [5.565, 0.397, 8.087], [4.804, 7.208, 7.56], [5.378, 12.973, 5.845], [10.216, 9.735, 7.415], [8.616, 2.015, 12.298], [0.007, 0.755, 1.441], [1.89, 10.503, 11.082], [3.746, 8.991, 0.372], [10.03, 4.045, 12.678]], "Ge": [[10.457, 5.11, 7.435], [1.717, 11.883, 7.115], [7.291, 4.801, 9.789], [10.262, 8.278, 5.382], [6.559, 10.569, 1.895], [13.375, 10.743, 9.961], [8.892, 1.771, 5.103], [2.568, 8.119, 10.923], [12.976, 4.189, 10.109], [1.436, 6.656, 9.307]], "Te": [[2.271, 7.008, 6.849], [11.835, 2.977, 8.126], [12.559, 13.219, 9.675], [8.359, 11.699, 0.377], [5.315, 2.802, 4.812], [4.99, 13.355, 11.821], [8.132, 11.801, 9.842], [0.077, 9.892, 7.534], [3.607, 2.236, 1.801], [10.741, 11.996, 6.029], [7.626, 9.962, 7.834], [0.699, 8.626, 2.56], [9.15, 6.535, 9.238], [4.393, 12.0, 2.091], [11.154, 1.355, 3.882], [0.703, 12.394, 3.047], [12.628, 6.815, 10.165], [4.975, 8.355, 9.954], [6.518, 5.462, 12.18], [3.913, 10.829, 6.204], [0.878, 3.24, 4.389], [8.56, 4.322, 5.793], [12.167, 6.612, 6.055], [0.895, 10.873, 13.472], [7.315, 10.137, 11.963], [2.757, 2.943, 12.871], [7.818, 3.863, 2.188], [10.888, 12.61, 11.881], [3.616, 5.91, 2.793], [8.835, 0.103, 7.094], [1.895, 4.138, 9.832], [6.212, 8.191, 0.852], [8.201, 2.34, 9.755], [5.231, 4.703, 8.182], [1.363, 13.602, 13.01], [0.442, 13.556, 5.527], [11.009, 9.43, 3.162], [7.352, 10.297, 4.367], [11.388, 9.735, 11.254], [12.372, 2.924, 12.304], [11.268, 13.444, 0.976], [7.926, 7.244, 4.978]]}}, "structure_relaxed_by_dft": {"cubic_cell_side_angstrom": 13.673, "positions_angstrom": {"As": [[2.424, 13.293, 9.057], [6.207, 3.015, 13.087], [2.589, 6.98, 13.112], [9.685, 11.66, 3.956], [5.428, 0.646, 1.27], [10.445, 3.052, 1.268], [3.306, 1.056, 5.312], [1.101, 5.75, 3.469], [11.501, 5.092, 2.271], [0.248, 7.312, 0.315], [4.683, 12.239, 9.301], [11.938, 3.839, 4.453], [3.378, 8.643, 2.562], [0.148, 4.978, 1.334], [7.082, 1.305, 3.264], [3.458, 1.555, 7.778], [4.666, 2.137, 11.309], [5.622, 0.318, 7.828], [4.926, 7.312, 7.583], [5.092, 12.982, 5.585], [10.36, 9.772, 7.619], [8.365, 2.047, 12.311], [0.064, 0.526, 1.416], [1.928, 10.612, 10.802], [3.681, 9.117, 0.136], [9.851, 4.0, 12.694]], "Ge": [[10.342, 5.235, 7.405], [1.808, 11.781, 7.193], [7.17, 4.841, 9.774], [10.351, 8.415, 5.506], [6.574, 10.564, 2.009], [13.323, 10.994, 9.846], [8.931, 1.752, 5.119], [2.502, 8.149, 10.864], [12.805, 4.153, 10.012], [1.465, 6.603, 9.251]], "Te": [[2.444, 7.057, 6.812], [11.557, 3.039, 8.03], [12.615, 13.357, 8.968], [8.314, 11.687, 0.428], [5.647, 2.642, 5.022], [5.036, 13.262, 11.735], [7.932, 11.86, 9.974], [0.085, 9.796, 7.555], [3.505, 2.271, 1.889], [11.0, 12.071, 6.424], [7.768, 10.024, 7.956], [0.72, 8.744, 2.512], [9.192, 6.494, 9.421], [4.399, 12.043, 2.183], [11.268, 1.317, 3.941], [0.718, 12.367, 3.211], [12.629, 6.797, 10.044], [4.963, 8.38, 10.006], [6.246, 5.453, 12.139], [3.865, 10.69, 6.1], [0.867, 3.283, 4.398], [8.712, 4.633, 5.507], [12.147, 6.651, 6.056], [1.168, 10.616, 13.313], [7.403, 9.996, 12.09], [2.611, 2.857, 12.901], [7.987, 3.558, 2.155], [11.048, 12.832, 11.999], [3.602, 5.98, 2.615], [8.782, 13.65, 7.092], [1.699, 4.014, 9.591], [6.254, 8.133, 1.128], [7.904, 2.357, 9.775], [5.155, 4.752, 8.119], [1.646, 13.472, 13.11], [0.592, 13.605, 5.732], [11.057, 9.564, 3.307], [7.369, 10.567, 4.558], [11.379, 10.15, 11.336], [12.158, 2.82, 12.159], [11.572, 12.697, 1.032], [7.952, 7.474, 5.058]]}}, "run_times": ["a learned potential's quench at 0.5 K/ps in LAMMPS, 4 melts to a run, 4 runs (400 atoms): 5,021 to 6,317 s each on 4 vCPUs (AMD EPYC).", "a learned potential's quench of 6 small cells in LAMMPS (79 atoms): 170 s on 4 vCPUs (AMD EPYC).", "r²SCAN-D3 relaxation, 6 runs (78 to 80 atoms): 179 to 498 s each on 16 vCPUs (AMD EPYC, Intel Xeon).", "r²SCAN-D3 single point, 6 runs (78 to 80 atoms): 12 to 29 s each on 16 vCPUs (Intel Xeon).", "HSE06 single point, 6 runs (78 to 80 atoms): 27 to 99 s each on 16 vCPUs (AMD EPYC, Intel Xeon)."]}